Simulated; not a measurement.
{"material": "Pnma YCrO₃(110) on R-3 ZnPdF₆(01-12)", "family": "junctions of semiconductors and insulators", "design": {"substrate": "ZnPdF6", "film": "YCrO3", "fit": 1}, "method": "One abrupt interface between two stoichiometric slabs in vacuum, at 0 K, with the film strained to the substrate. Indices are on the axes of each space group's standard setting. Each crystal was relaxed beforehand in r²SCAN+rVV10 in VASP. The learned potential PET-MAD ranked its faces and endings, and with D3 chose the arrangement, and but for magnetic metals and some other magnets set the film's thinning and inner displacements and each slab's far face, which DFT holds as they are. r²SCAN+rVV10 in our DFT code (PAW, 480 eV, dipole correction) relaxed up to 6 Å on each side of the interface, and the same atoms of each slab alone, for up to three pairs of endings. The values are those of the pair with the highest work of separation less the cost of its two cuts, which is the potential's less what the bare slabs gain in DFT. Band edges are those of the unstrained bulk crystals in HSE06, plus any spin–orbit shift from r²SCAN in VASP, lined up by the atoms' potentials in each slab's middle, and followed to the interface along any field there.", "check_against_measurements": {"summary": "The valence offsets were compared with published measurements on 103 pairs, whatever face was measured, and the conduction offsets on 40, many of them derived from measured gaps. They were 0.91 and 0.93 eV off (root mean square). Half of the valence offsets were within 0.38 eV, but 19 missed by over 1 eV, and the worst by 3.9 eV. Sorted afterwards, those with a face that is said to be made neutral by a partly filled plane, or with a warning of a field, did no better than predicting no change, and those with a gap of over 6 eV were about 1.2 eV off. The work and the dipole are unchecked. About a fifth of the library was added after this comparison: most of its magnets, ordered alloys and semimetals, every crystal of over 24 atoms, and those with Pr, Nd or a noble gas.", "properties": {"valence offset": {"bar": "missed, with a mean error in a change of 0.92 eV, against a bar of 0.35 and 1.76 for predicting no change", "least_change_taken_as_resolved": "0.95 eV"}, "conduction offset": {"bar": "missed, with a mean error in a change of 0.70 eV, against a bar of 0.35 and 1.42 for predicting no change", "least_change_taken_as_resolved": "0.95 eV"}}}, "known_limit": "Our DFT code often warns that a k-mesh, which is shifted off Γ, lacks the crystal's symmetry. For 107 bulk crystals with that warning, the HSE06 gaps were within 0.1 eV of VASP's. Its effect on the slabs is untested.", "warnings": ["HSE06 can miss a magnet's gap by over 1 eV. It makes those of iron(III)'s and chromium(III)'s oxides too wide, and those of manganese(II)'s compounds too narrow.", "Nothing tests how far the two crystals would react in time, or whether this interface could be grown. Other faces, endings or oxygen contents can give very different values."], "caution": "Some of these results are doubtful; see the notes after them.", "substrate": {"formula": "ZnPdF6", "space_group": "R-3", "lattice_lengths_A": [4.864, 4.864, 13.649], "face": "(01-12)", "cells_in_the_ending": 1, "outer_planes_before_relaxing": "F, F₂ at 1.2 Å, ZnPd at 1.7 Å, F₂ at 2.3 Å (the cut goes through a plane of F₂, and leaves it partly filled, with F)", "on_the_relaxed_bare_face": "each element's outermost atom lies at a depth of 0.0 Å for F, 1.7 Å for Pd and 1.9 Å for Zn", "hse06_gap_eV": 3.9, "r2scan_rvv10_gap_without_spin_orbit_coupling_eV": 2.19, "spin_orbit_coupling_included": true, "bare_ionisation_energy_eV": 11.02, "bare_electron_affinity_eV": 7.12}, "film": {"formula": "YCrO3", "space_group": "Pnma", "lattice_lengths_A": [5.527, 7.524, 5.227], "face": "(110)", "cells_in_the_ending": 1, "outer_planes_before_relaxing": "Y, O₂ at 0.4 Å, O at 0.8 Å, Cr₂ at 1.4 Å (the cut goes through a plane of YO₄, and leaves it partly filled, with O₂)", "on_the_relaxed_bare_face": "each element's outermost atom lies at a depth of 0.0 Å for Y, 0.1 Å for O and 1.2 Å for Cr", "space_group_note": "The group is that without the spins. The cell was relaxed in a magnetic order of lower symmetry.", "note": "The lattice lengths are the unstrained crystal's, and the bare levels the strained film's.", "hse06_gap_eV": 4.43, "r2scan_rvv10_gap_without_spin_orbit_coupling_eV": 2.53, "spin_orbit_coupling_included": false, "bare_ionisation_energy_eV": 5.28, "bare_electron_affinity_eV": 0.85}, "fit": "1 cell of YCrO₃(110) on 2 of ZnPdF₆(01-12), with [001] along [01-1-1], in 52.0 Å² and 186 atoms; the film is strained by +4.2% and +2.3% in the plane and −2.0% along its normal", "values": {"valence_offset_eV": 1.73, "conduction_offset_eV": 2.26, "work_of_separation_J_per_m2": 2.28, "shortest_distance_across_A": 1.89, "interface_dipole_eV": -4.01, "alignment": "staggered (type II), with the lower conduction edge in ZnPdF₆ and the higher valence edge in YCrO₃"}, "standard_errors": {"work_of_separation_J_per_m2": 0.02, "valence_offset_eV": 0.04, "conduction_offset_eV": 0.04, "interface_dipole_eV": 0.76, "shortest_distance_across_A": 0.02}, "definitions": {"valence_offset_eV": "The film's valence edge less the substrate's.", "conduction_offset_eV": "The film's conduction edge less the substrate's.", "work_of_separation_J_per_m2": "The energy to part the interface into two relaxed slabs, with the film still strained.", "shortest_distance_across_A": "The shortest distance between an atom of the substrate and one of the film.", "interface_dipole_eV": "How far joining raises the film's levels against the substrate's, from where a common vacuum level puts them.", "standard_errors": "Rough allowances for tied endings, a field in a slab, charge in r²SCAN's bands or a semimetal's gap on the k-mesh. They aren't statistical, and leave out the method's own error."}, "search": ["the learned potential PET-MAD, with D3's dispersion, relaxed 64 placings of 2 pairs of endings, and has a work of separation of 1.73 J/m² for this one", "ZnPdF₆ ends, before relaxing and in one cell of its face, in F, F₂ at 1.2 Å, ZnPd at 1.7 Å, F₂ at 2.3 Å (the cut goes through a plane of F₂, and leaves it partly filled, with F)", "YCrO₃ ends, before relaxing and in one cell of its face, in Y, O₂ at 0.4 Å, O at 0.8 Å, Cr₂ at 1.4 Å (the cut goes through a plane of YO₄, and leaves it partly filled, with O₂)", "the potential has no spin, and was given Ga in place of Cr"], "other_endings": ["in the same DFT with YCrO₃ ending in O₂, YO at 0.5 Å, Cr₂ at 1.3 Å, YO at 2.0 Å (the cut goes through a plane of YO₃, and leaves it partly filled, with O₂), which ranks 0.04 J/m² behind: valence offset +1.82 eV, conduction offset +2.35 eV, dipole −2.48 eV and work of separation 2.24 J/m², with a bare ionisation energy of 6.72 eV for YCrO₃ and Cr–F nearest across (its joined cell's furthest atom, of F, moved 1.67 Å; less sure, for a field in a slab, next to no gap in the joined cell, states deep in a bare slab's gap, a rearranged joined cell and the start of a reaction or of mixing)", "another pair of endings ties with the first, in this ranking or in the potential's alone, so its values could have come first"], "bonding": "shortest distance across 1.89 Å (Cr–F, the film's atom first); contacts within 1.17 times their covalent radii and 0.7 Å of both atoms' shortest: Cr–F 3.8 per nm² at 1.89–1.91 Å, O–Pd 1.9 per nm² at 2.06 Å, Y–F 9.6 per nm² at 2.21–2.42 Å", "magnetism": ["bulk YCrO₃ is antiferromagnetic, with 2.8 µB on Cr, which came lowest from 4 collinear starts in VASP's r²SCAN before it was relaxed, by 7 meV for each magnetic atom; longer and non-collinear orders weren't tried, and the real crystal's may differ", "in our DFT code's spheres, which differ from VASP's, its magnetic atoms nearest the interface have 1.5 µB on Cr, against 2.2 µB on Cr at the bare face; inside the slab they have 2.4 µB on Cr", "YCrO₃'s cells are counted as magnetic ones, and its slab's moments needn't cancel", "YCrO₃'s edges leave out spin–orbit coupling", "with spins started as in the bulk, the joined cell has 6.0 µB, and its parts 6.0"], "moments_of_the_structures_atoms_bohr_magnetons": [0.0, 0.0, -0.0, -0.0, 0.0, -0.0, -0.0, -0.0, -0.0, -0.0, 0.0, 0.0, -0.0, -0.0, -0.0, 0.0, 0.0, 0.0, -0.0, -0.0, 0.0, 0.0, 0.0, -0.0, -0.0, 0.0, 0.0, -0.0, 0.0, -0.0, 0.0, -0.0, 0.0, 0.0, -0.0, -0.0, 0.0, 0.0, -0.0, 0.0, 0.01, 0.06, 0.07, 0.01, 0.73, 0.08, 0.04, -0.0, -0.0, 0.0, 0.0, -0.0, 0.0, -0.0, 0.0, -0.0, -0.0, 0.0, -0.0, -0.0, 0.0, -0.0, -0.0, 0.0, 0.0, 0.0, 0.0, 0.0, 0.0, 0.0, -0.0, 0.0, 0.0, 0.0, 0.0, 0.0, 0.0, 0.0, 0.0, -0.0, 0.0, 0.0, 0.01, 0.01, 0.0, 0.0, 0.0, 0.0, 0.19, 0.01, 0.01, 0.0, 0.57, 0.01, 0.01, 0.03, 0.01, 0.04, 0.03, 0.03, 2.22, 2.13, -0.02, 0.0, 0.02, 0.04, 0.0, 0.0, 0.01, -0.0, -2.29, -2.35, -0.0, 0.0, 0.0, 0.02, 0.01, 0.0, 0.0, -0.01, 2.35, 2.37, -0.0, 0.0, -0.01, -0.01, 0.01, 0.01, -0.0, 0.0, -2.37, -2.36, 0.0, -0.0, 0.0, 0.01, -0.01, -0.01, 0.0, -0.0, 2.37, 2.37, -0.0, 0.0, -0.01, -0.01, 0.01, 0.01, -0.0, 0.01, -2.37, -2.36, 0.0, -0.0, 0.0, 0.01, -0.0, -0.01, 0.0, -0.0, 2.36, 2.35, -0.01, 0.0, -0.0, 0.0, 0.02, 0.0, -0.0, -0.0, -2.34, -2.33, -0.01, 0.0, 0.03, 0.01, -0.01, 0.02, 0.0, -0.02, 1.47, 1.52, -0.07, -0.02, -0.03, 0.0], "structure": {"cell_A": [[0.0, 5.347, 0.0], [-9.729, 0.0, 0.0], [0.0, 0.0, 56.0]], "symbols": "F F F Zn Pd F F F F F F Zn Pd F F F F F F Zn Pd F F F F F F Zn Pd F F F F F F Zn Pd F F F F F F Zn Pd F F F F F F Zn Pd F F F F F F Zn Pd F F F F F F Zn Pd F F F F F F Zn Pd F F F F F F Zn Pd F F F F F F Zn Pd F F F Y O O O Cr Cr O Y O O O O Y O Cr Cr O Y O O O O Y O Cr Cr O Y O O O O Y O Cr Cr O Y O O O O Y O Cr Cr O Y O O O O Y O Cr Cr O Y O O O O Y O Cr Cr O Y O O O O Y O Cr Cr O Y O O O O Y O Cr Cr O O O Y", "substrate_atoms": 96, "positions_from_the_learned_potential_A": [[-4.17, 2.52, 7.33], [-1.56, 3.33, 8.48], [-0.88, 0.67, 8.47], [-2.36, 4.96, 9.23], [-4.88, 2.31, 9.03], [-4.03, 3.96, 9.57], [-3.33, 1.28, 9.56], [-0.75, 2.07, 10.85], [-1.61, 4.76, 11.02], [-3.97, 0.15, 12.13], [-3.23, 2.87, 12.16], [-4.88, 1.85, 12.7], [-2.43, 4.52, 12.74], [-1.64, 0.83, 13.29], [-0.87, 3.56, 13.3], [-3.2, 4.28, 14.48], [-4.1, 1.62, 14.57], [-1.56, 2.34, 15.74], [-0.8, 5.07, 15.76], [-2.43, 4.05, 16.32], [-4.86, 1.38, 16.32], [-4.07, 3.04, 16.87], [-3.3, 0.42, 16.89], [-0.77, 1.15, 18.06], [-1.66, 3.83, 18.15], [-4.0, 4.55, 19.33], [-3.23, 1.94, 19.34], [-4.86, 0.92, 19.9], [-2.43, 3.59, 19.9], [-1.64, 5.25, 20.46], [-0.87, 2.63, 20.47], [-3.2, 3.36, 21.65], [-4.1, 0.7, 21.74], [-1.56, 1.42, 22.91], [-0.8, 4.15, 22.93], [-2.45, 3.15, 23.42], [-4.86, 0.46, 23.48], [-4.09, 2.12, 24.04], [-3.3, 4.86, 24.08], [-0.64, 0.2, 25.28], [-1.87, 2.76, 25.24], [-4.03, 3.67, 26.5], [-3.33, 1.11, 27.03], [-5.13, 5.22, 27.09], [-2.39, 2.83, 27.1], [-1.7, 4.61, 27.25], [-0.85, 1.72, 27.58], [-4.21, 4.55, 28.8], [-9.03, 2.52, 7.33], [-6.42, 3.33, 8.48], [-5.75, 0.67, 8.47], [-7.23, 4.96, 9.23], [-0.01, 2.31, 9.03], [-8.9, 3.96, 9.57], [-8.2, 1.28, 9.56], [-5.62, 2.07, 10.85], [-6.48, 4.76, 11.02], [-8.84, 0.15, 12.13], [-8.1, 2.87, 12.16], [-0.01, 1.85, 12.7], [-7.29, 4.52, 12.74], [-6.5, 0.83, 13.29], [-5.73, 3.56, 13.3], [-8.06, 4.28, 14.48], [-8.96, 1.62, 14.57], [-6.43, 2.34, 15.74], [-5.66, 5.07, 15.76], [-7.3, 4.05, 16.32], [0.0, 1.38, 16.32], [-8.93, 3.04, 16.87], [-8.17, 0.42, 16.89], [-5.63, 1.15, 18.06], [-6.53, 3.83, 18.15], [-8.86, 4.55, 19.33], [-8.09, 1.94, 19.34], [0.0, 0.92, 19.9], [-7.3, 3.59, 19.9], [-6.5, 5.25, 20.46], [-5.73, 2.63, 20.47], [-8.06, 3.36, 21.65], [-8.96, 0.7, 21.74], [-6.43, 1.42, 22.91], [-5.66, 4.15, 22.93], [-7.29, 3.13, 23.46], [-9.71, 0.46, 23.49], [-8.89, 2.11, 24.06], [-8.15, 4.82, 24.07], [-5.63, 0.26, 25.26], [-6.57, 2.98, 25.48], [-8.95, 3.5, 26.52], [-8.0, 0.89, 26.45], [-9.51, 5.27, 27.17], [-7.39, 2.56, 27.15], [-6.74, 4.25, 27.86], [-5.86, 1.6, 27.77], [-8.26, 2.12, 28.9], [-1.37, 0.52, 48.65], [-3.45, 1.32, 48.67], [-1.37, 3.65, 48.57], [-8.96, 5.27, 48.24], [-9.49, 3.6, 47.54], [-4.65, 0.69, 47.47], [-0.97, 1.63, 46.88], [-2.8, 3.08, 46.84], [-7.96, 2.82, 46.79], [-6.04, 5.12, 46.63], [-4.95, 2.29, 46.48], [-3.23, 5.25, 46.39], [-8.18, 0.68, 46.32], [-0.61, 4.32, 45.98], [-1.53, 0.6, 45.34], [-6.36, 3.39, 45.65], [-2.61, 2.18, 44.79], [-4.64, 0.75, 44.6], [-9.53, 1.21, 44.5], [-7.73, 4.42, 44.45], [-6.72, 1.76, 44.38], [-4.94, 3.91, 44.22], [-0.05, 3.4, 44.06], [-2.18, 4.91, 43.86], [-3.19, 3.32, 43.28], [-8.06, 0.65, 43.28], [-4.21, 1.72, 42.64], [-6.28, 3.23, 42.48], [-1.47, 2.75, 42.36], [-9.45, 4.94, 42.22], [-8.38, 2.27, 42.17], [-6.6, 0.09, 42.03], [-1.83, 0.56, 41.91], [-3.84, 4.39, 41.73], [-4.89, 0.65, 41.1], [-0.03, 3.33, 41.1], [-5.95, 2.26, 40.46], [-7.96, 0.74, 40.29], [-3.19, 1.22, 40.17], [-1.41, 4.38, 40.03], [-0.35, 1.71, 39.98], [-8.32, 3.9, 39.84], [-3.51, 3.43, 39.72], [-5.58, 4.93, 39.56], [-6.6, 3.32, 38.92], [-1.74, 0.65, 38.91], [-7.62, 1.72, 38.27], [-9.69, 3.23, 38.11], [-4.88, 2.75, 37.99], [-3.13, 4.94, 37.85], [-2.06, 2.27, 37.8], [-0.28, 0.09, 37.66], [-5.24, 0.56, 37.54], [-7.25, 4.39, 37.37], [-8.3, 0.65, 36.73], [-3.44, 3.33, 36.73], [-9.36, 2.26, 36.1], [-1.64, 0.74, 35.92], [-6.6, 1.22, 35.8], [-4.82, 4.38, 35.66], [-3.76, 1.71, 35.61], [-2.0, 3.9, 35.47], [-6.92, 3.43, 35.35], [-8.99, 4.93, 35.19], [-0.26, 3.33, 34.5], [-5.15, 0.65, 34.53], [-1.25, 1.71, 33.95], [-3.4, 3.25, 33.71], [-8.28, 2.76, 33.61], [-6.51, 4.89, 33.52], [-5.46, 2.23, 33.44], [-3.65, 0.11, 33.34], [-8.59, 0.55, 33.18], [-0.85, 4.45, 33.0], [-1.95, 0.68, 32.44], [-6.89, 3.28, 32.19], [-2.77, 2.32, 31.78], [-5.11, 0.67, 31.59], [-0.25, 1.33, 31.33], [-8.26, 4.39, 31.34], [-7.21, 1.51, 31.35], [-5.29, 3.85, 31.27], [-0.63, 3.51, 30.93], [-2.53, 4.85, 30.95], [-3.83, 3.2, 30.3], [-8.53, 0.65, 30.26], [-4.34, 1.5, 29.8], [-2.28, 2.92, 29.12], [-9.71, 5.08, 29.14], [-2.39, 0.59, 29.11]], "relaxed_positions_A": [[-4.17, 2.52, 7.33], [-1.56, 3.33, 8.48], [-0.88, 0.67, 8.47], [-2.36, 4.96, 9.23], [-4.88, 2.31, 9.03], [-4.03, 3.96, 9.57], [-3.33, 1.28, 9.56], [-0.75, 2.07, 10.85], [-1.61, 4.76, 11.02], [-3.97, 0.15, 12.13], [-3.23, 2.87, 12.16], [-4.88, 1.85, 12.7], [-2.43, 4.52, 12.74], [-1.64, 0.83, 13.29], [-0.87, 3.56, 13.3], [-3.2, 4.28, 14.48], [-4.1, 1.62, 14.57], [-1.56, 2.34, 15.74], [-0.8, 5.07, 15.76], [-2.43, 4.05, 16.32], [-4.86, 1.38, 16.32], [-4.07, 3.04, 16.87], [-3.3, 0.42, 16.89], [-0.77, 1.15, 18.06], [-1.66, 3.83, 18.15], [-4.0, 4.55, 19.33], [-3.23, 1.94, 19.34], [-4.86, 0.92, 19.9], [-2.43, 3.59, 19.9], [-1.64, 5.25, 20.46], [-0.87, 2.63, 20.47], [-3.2, 3.36, 21.65], [-4.1, 0.7, 21.74], [-1.56, 1.42, 22.91], [-0.8, 4.15, 22.93], [-2.45, 3.14, 23.49], [-4.87, 0.46, 23.48], [-4.09, 2.12, 24.03], [-3.32, 4.85, 24.08], [-0.81, 0.21, 25.17], [-1.87, 2.76, 25.32], [-4.04, 3.59, 26.78], [-3.37, 0.85, 27.28], [-5.09, 5.17, 27.08], [-2.26, 2.72, 27.24], [-1.42, 4.57, 27.45], [-0.62, 1.54, 27.66], [-4.08, 4.41, 29.21], [-9.03, 2.52, 7.33], [-6.42, 3.33, 8.48], [-5.75, 0.67, 8.47], [-7.23, 4.96, 9.23], [-0.01, 2.31, 9.03], [-8.9, 3.96, 9.57], [-8.2, 1.28, 9.56], [-5.62, 2.07, 10.85], [-6.48, 4.76, 11.02], [-8.84, 0.15, 12.13], [-8.1, 2.87, 12.16], [-0.01, 1.85, 12.7], [-7.29, 4.52, 12.74], [-6.5, 0.83, 13.29], [-5.73, 3.56, 13.3], [-8.06, 4.28, 14.48], [-8.96, 1.62, 14.57], [-6.43, 2.34, 15.74], [-5.66, 5.07, 15.76], [-7.3, 4.05, 16.32], [0.0, 1.38, 16.32], [-8.93, 3.04, 16.87], [-8.17, 0.42, 16.89], [-5.63, 1.15, 18.06], [-6.53, 3.83, 18.15], [-8.86, 4.55, 19.33], [-8.09, 1.94, 19.34], [0.0, 0.92, 19.9], [-7.3, 3.59, 19.9], [-6.5, 5.25, 20.46], [-5.73, 2.63, 20.47], [-8.06, 3.36, 21.65], [-8.96, 0.7, 21.74], [-6.43, 1.42, 22.91], [-5.66, 4.15, 22.93], [-7.26, 3.13, 23.56], [-9.74, 0.46, 23.46], [-8.93, 2.1, 24.06], [-8.2, 4.83, 24.09], [-5.62, 0.29, 25.25], [-6.51, 3.03, 25.38], [-8.84, 3.5, 26.65], [-7.85, 0.88, 26.54], [-9.47, 5.3, 26.79], [-7.26, 2.57, 27.28], [-6.59, 4.25, 28.04], [-5.8, 1.5, 27.97], [-8.6, 2.19, 29.6], [-1.21, 0.38, 48.81], [-3.3, 1.18, 48.83], [-1.22, 3.51, 48.73], [-8.8, 5.14, 48.4], [-9.33, 3.46, 47.7], [-4.49, 0.55, 47.63], [-0.81, 1.49, 47.04], [-2.64, 2.94, 47.0], [-7.8, 2.68, 46.95], [-5.89, 4.98, 46.79], [-4.79, 2.15, 46.64], [-3.08, 5.11, 46.55], [-8.03, 0.54, 46.48], [-0.45, 4.18, 46.14], [-1.37, 0.46, 45.5], [-6.2, 3.25, 45.81], [-2.45, 2.04, 44.95], [-4.49, 0.61, 44.76], [-9.37, 1.07, 44.66], [-7.57, 4.28, 44.61], [-6.56, 1.62, 44.54], [-4.78, 3.77, 44.38], [0.1, 3.26, 44.22], [-2.02, 4.77, 44.02], [-3.03, 3.18, 43.44], [-7.9, 0.51, 43.44], [-4.06, 1.58, 42.8], [-6.12, 3.09, 42.64], [-1.31, 2.61, 42.52], [-9.29, 4.8, 42.38], [-8.23, 2.13, 42.33], [-6.44, -0.05, 42.19], [-1.67, 0.42, 42.07], [-3.69, 4.25, 41.89], [-4.74, 0.51, 41.26], [0.13, 3.19, 41.26], [-5.79, 2.12, 40.62], [-7.81, 0.6, 40.45], [-3.04, 1.08, 40.33], [-1.25, 4.24, 40.19], [-0.19, 1.58, 40.14], [-8.16, 3.77, 40.0], [-3.35, 3.29, 39.88], [-5.42, 4.8, 39.72], [-6.44, 3.18, 39.08], [-1.58, 0.51, 39.08], [-7.47, 1.58, 38.43], [-9.53, 3.09, 38.27], [-4.72, 2.61, 38.15], [-2.97, 4.8, 38.01], [-1.91, 2.13, 37.96], [-0.12, -0.05, 37.83], [-5.08, 0.42, 37.7], [-7.1, 4.25, 37.53], [-8.15, 0.51, 36.89], [-3.28, 3.19, 36.89], [-9.2, 2.12, 36.26], [-1.49, 0.6, 36.08], [-6.45, 1.08, 35.96], [-4.66, 4.24, 35.82], [-3.6, 1.58, 35.77], [-1.85, 3.77, 35.63], [-6.76, 3.29, 35.51], [-8.83, 4.8, 35.35], [-0.12, 3.2, 34.7], [-4.97, 0.53, 34.72], [-1.12, 1.59, 34.11], [-3.22, 3.14, 33.88], [-8.13, 2.66, 33.79], [-6.32, 4.79, 33.66], [-5.33, 2.13, 33.62], [-3.5, 0.02, 33.47], [-8.42, 0.46, 33.42], [-0.73, 4.28, 33.15], [-1.77, 0.53, 32.57], [-6.66, 3.14, 32.48], [-2.59, 2.26, 31.9], [-5.0, 0.49, 31.76], [-0.06, 1.17, 31.67], [-8.08, 4.37, 31.53], [-7.05, 1.41, 31.57], [-5.06, 3.66, 31.5], [-0.44, 3.34, 31.04], [-2.37, 4.76, 31.07], [-3.56, 3.08, 30.46], [-8.46, 0.52, 30.51], [-4.18, 1.56, 30.0], [-2.07, 2.74, 29.29], [-9.63, 5.06, 29.51], [-2.19, 0.44, 29.13]], "largest_force_eV_per_A": 0.023}, "notes_on_the_results": {"warnings": ["ZnPdF₆'s bare levels, and so the dipole, are those of its partly filled plane, and may be far from a real surface's. So may the line-up, where the crystals hardly bond.", "The slab of YCrO₃ carries a field, by which its levels are put 0.25 eV higher at the interface than in its middle. The values are less sure for that.", "YCrO₃'s bare levels, and so the dipole, are those of its partly filled plane, and may be far from a real surface's. So may the line-up, where the crystals hardly bond.", "The joined cell has rearranged, moving an atom of F in ZnPdF₆ by 2.2 Å, and another search could end elsewhere.", "The crystals have begun to react or mix, and the values include that. These atoms have lost at least half of their shortest bonds to their own crystal, and are bonded to the other: 2 F of ZnPdF₆ (from Pd to Cr)."]}, "run_times": ["structure search with the learned potential PET-MAD and D3 (186 atoms): 694 s on 16 vCPUs (Intel Xeon).", "r²SCAN+rVV10 potentials and edges of a bulk crystal in our DFT code, 2 runs (8 to 20 atoms): 8 to 12 s each on 16 vCPUs (AMD EPYC).", "HSE06 band edges of a bulk crystal in our DFT code, 2 runs (8 to 20 atoms): 15 to 19 s each on 16 vCPUs (AMD EPYC).", "r²SCAN+rVV10 relaxation of a slab in our DFT code, 9 runs (90 to 186 atoms): 93 to 4,212 s each on 16 vCPUs (AMD EPYC, Intel Xeon).", "r²SCAN+rVV10 single point of a slab in our DFT code, 5 runs (90 to 186 atoms): 63 to 680 s each on 16 vCPUs (AMD EPYC, Intel Xeon)."]}